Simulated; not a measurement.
{"material": "Fm-3m RbI(100) on Pmc2₁ AlGaN₂(010) [wurtzite (10-10)]", "family": "junctions of semiconductors and insulators", "design": {"substrate": "AlGaN2", "film": "RbI", "fit": 1}, "method": "One abrupt interface between two stoichiometric slabs in vacuum, at 0 K, with the film strained to the substrate. Indices are on the axes of each space group's standard setting. Each crystal was relaxed beforehand in r²SCAN+rVV10 in VASP. The learned potential PET-MAD ranked its faces and endings, and with D3 chose the arrangement, and but for magnetic metals and some other magnets set the film's thinning and inner displacements and each slab's far face, which DFT holds as they are. r²SCAN+rVV10 in our DFT code (PAW, 480 eV, dipole correction) relaxed up to 6 Å on each side of the interface, and the same atoms of each slab alone, for up to three pairs of endings. The values are those of the pair with the highest work of separation less the cost of its two cuts, which is the potential's less what the bare slabs gain in DFT. Band edges are those of the unstrained bulk crystals in HSE06, plus any spin–orbit shift from r²SCAN in VASP, lined up by the atoms' potentials in each slab's middle, and followed to the interface along any field there.", "check_against_measurements": {"summary": "The valence offsets were compared with published measurements on 103 pairs, whatever face was measured, and the conduction offsets on 40, many of them derived from measured gaps. They were 0.91 and 0.93 eV off (root mean square). Half of the valence offsets were within 0.38 eV, but 19 missed by over 1 eV, and the worst by 3.9 eV. Sorted afterwards, those with a face that is said to be made neutral by a partly filled plane, or with a warning of a field, did no better than predicting no change, and those with a gap of over 6 eV were about 1.2 eV off. The work and the dipole are unchecked. About a fifth of the library was added after this comparison: most of its magnets, ordered alloys and semimetals, every crystal of over 24 atoms, and those with Pr, Nd or a noble gas.", "properties": {"valence offset": {"bar": "missed, with a mean error in a change of 0.92 eV, against a bar of 0.35 and 1.76 for predicting no change", "least_change_taken_as_resolved": "0.95 eV"}, "conduction offset": {"bar": "missed, with a mean error in a change of 0.70 eV, against a bar of 0.35 and 1.42 for predicting no change", "least_change_taken_as_resolved": "0.95 eV"}}}, "known_limit": "Our DFT code often warns that a k-mesh, which is shifted off Γ, lacks the crystal's symmetry. For 107 bulk crystals with that warning, the HSE06 gaps were within 0.1 eV of VASP's. Its effect on the slabs is untested.", "warnings": ["Under this face, AlGaN₂'s ordered cell has planes with unlike shares of Ga and Al, where a random alloy's are alike. So its bare levels and the values belong to this ordering and ending, and needn't be the alloy's.", "AlGaN₂ is a small ordered cell, which stands for a crystal whose mixed atoms are usually disordered. Its gap and band edges may differ from a random one's by a few tenths of an eV.", "Nothing tests how far the two crystals would react in time, or whether this interface could be grown. Other faces, endings or oxygen contents can give very different values."], "substrate": {"formula": "AlGaN2", "space_group": "Pmc2_1", "lattice_lengths_A": [3.141, 5.435, 5.088], "face": "(010)", "cells_in_the_ending": 1, "outer_planes_before_relaxing": "GaN, AlN at 0.9 Å, AlN at 2.7 Å", "on_the_relaxed_bare_face": "each element's outermost atom lies at a depth of 0.0 Å for N, 0.2 Å for Ga and 0.8 Å for Al", "hse06_gap_eV": 4.39, "r2scan_rvv10_gap_without_spin_orbit_coupling_eV": 3.55, "spin_orbit_coupling_included": true, "bare_ionisation_energy_eV": 6.84, "bare_electron_affinity_eV": 2.45}, "film": {"formula": "RbI", "space_group": "Fm-3m", "lattice_lengths_A": [7.315, 7.315, 7.315], "face": "(100)", "cells_in_the_ending": 1, "outer_planes_before_relaxing": "RbI, RbI at 3.7 Å", "on_the_relaxed_bare_face": "each element's outermost atom lies at a depth of 0.0 Å for I and 0.0 Å for Rb", "note": "The lattice lengths are the unstrained crystal's, and the bare levels the strained film's.", "hse06_gap_eV": 4.61, "r2scan_rvv10_gap_without_spin_orbit_coupling_eV": 4.42, "spin_orbit_coupling_included": true, "bare_ionisation_energy_eV": 5.88, "bare_electron_affinity_eV": 1.27}, "fit": "3 cells of RbI(100) on 5 of AlGaN₂(010), with [011] along [001], in 79.9 Å² and 190 atoms; the film is strained by +1.2% and −1.6% in the plane and +0.3% along its normal", "values": {"valence_offset_eV": -0.55, "conduction_offset_eV": -0.34, "work_of_separation_J_per_m2": 0.69, "shortest_distance_across_A": 2.84, "interface_dipole_eV": -1.51, "alignment": "staggered (type II), with the lower conduction edge in RbI and the higher valence edge in AlGaN₂"}, "standard_errors": {}, "definitions": {"valence_offset_eV": "The film's valence edge less the substrate's.", "conduction_offset_eV": "The film's conduction edge less the substrate's.", "work_of_separation_J_per_m2": "The energy to part the interface into two relaxed slabs, with the film still strained.", "shortest_distance_across_A": "The shortest distance between an atom of the substrate and one of the film.", "interface_dipole_eV": "How far joining raises the film's levels against the substrate's, from where a common vacuum level puts them."}, "search": ["the learned potential PET-MAD, with D3's dispersion, relaxed 32 placings, and has a work of separation of 0.72 J/m² for this one", "AlGaN₂ ends, before relaxing and in one cell of its face, in GaN, AlN at 0.9 Å, AlN at 2.7 Å", "RbI ends, before relaxing and in one cell of its face, in RbI, RbI at 3.7 Å", "AlGaN₂'s indices are on its ordered cell's axes, and its (010) is the (10-10) face of its parent wurtzite"], "other_endings": [], "bonding": "shortest distance across 2.84 Å (Rb–N, the film's atom first); contacts within 1.17 times their covalent radii and 0.7 Å of both atoms' shortest: Rb–N 5.0 per nm² at 2.84–3.09 Å, I–Ga 3.8 per nm² at 2.87–3.05 Å, Rb–Al 1.3 per nm² at 3.44 Å", "structure": {"cell_A": [[0.0, 5.088, 0.0], [-15.707, 0.0, 0.0], [0.0, 0.0, 50.4]], "symbols": "Ga N Al N N Al N Ga Ga N Al N N Al N Ga Ga N Al N N Al N Ga Ga N Al N N Al N Ga Ga N Al N N Al N Ga Ga N Al N N Al N Ga Ga N Al N N Al N Ga Ga N Al N N Al N Ga Ga N Al N N Al N Ga Ga N Al N N Al N Ga Ga N Al N N Al N Ga Ga N Al N N Al N Ga Ga N Al N N Al N Ga Ga N Al N N Al N Ga Ga N Al N N Al N Ga Ga N Al N N Al N Ga Ga N Al N N Al N Ga Ga N Al N N Al N Ga Ga N Al N N Al N Ga Ga N Al N N Al N Ga Rb I Rb I Rb I Rb I Rb I Rb I Rb I Rb I Rb I Rb I Rb I Rb I Rb I Rb I Rb I", "substrate_atoms": 160, "positions_from_the_learned_potential_A": [[-12.57, 0.17, 6.81], [-12.57, 1.96, 6.6], [-10.99, 2.53, 7.36], [-10.99, 4.42, 7.47], [-11.0, 1.89, 9.2], [-11.0, 0.01, 9.29], [-12.57, 4.5, 10.11], [-12.57, 2.53, 10.13], [-12.57, 0.0, 11.97], [-12.57, 1.96, 12.0], [-11.0, 2.54, 12.87], [-11.0, 4.43, 12.91], [-11.0, 1.89, 14.64], [-11.0, 0.0, 14.67], [-12.57, 4.51, 15.55], [-12.57, 2.55, 15.58], [-12.57, 0.0, 17.41], [-12.57, 1.96, 17.43], [-11.0, 2.54, 18.31], [-11.0, 4.43, 18.34], [-11.0, 1.89, 20.07], [-11.0, 0.0, 20.11], [-12.57, 4.51, 20.98], [-12.57, 2.55, 21.01], [-12.57, 5.08, 22.84], [-12.55, 1.96, 22.87], [-10.99, 2.56, 23.73], [-11.0, 4.44, 23.76], [-10.99, 1.89, 25.57], [-11.0, 5.07, 25.57], [-12.55, 4.51, 26.38], [-12.59, 2.67, 26.31], [-9.42, 0.17, 6.81], [-9.42, 1.96, 6.6], [-7.85, 2.53, 7.36], [-7.85, 4.42, 7.47], [-7.85, 1.89, 9.2], [-7.85, 0.01, 9.29], [-9.42, 4.5, 10.11], [-9.42, 2.53, 10.13], [-9.42, 0.0, 11.97], [-9.42, 1.96, 12.0], [-7.85, 2.54, 12.87], [-7.85, 4.43, 12.91], [-7.85, 1.89, 14.64], [-7.85, 0.0, 14.67], [-9.42, 4.51, 15.55], [-9.42, 2.55, 15.58], [-9.42, 0.0, 17.41], [-9.42, 1.96, 17.43], [-7.85, 2.54, 18.31], [-7.85, 4.43, 18.34], [-7.85, 1.89, 20.07], [-7.85, 0.0, 20.11], [-9.42, 4.51, 20.98], [-9.42, 2.55, 21.01], [-9.43, 5.08, 22.84], [-9.43, 1.96, 22.87], [-7.86, 2.56, 23.69], [-7.86, 4.44, 23.77], [-7.86, 1.88, 25.48], [-7.87, 5.08, 25.6], [-9.44, 4.51, 26.38], [-9.4, 2.68, 26.29], [-6.28, 0.17, 6.81], [-6.28, 1.96, 6.6], [-4.71, 2.53, 7.36], [-4.71, 4.42, 7.47], [-4.71, 1.89, 9.2], [-4.71, 0.01, 9.29], [-6.28, 4.5, 10.11], [-6.28, 2.53, 10.13], [-6.28, 0.0, 11.97], [-6.28, 1.96, 12.0], [-4.71, 2.54, 12.87], [-4.71, 4.43, 12.91], [-4.71, 1.89, 14.64], [-4.71, 0.0, 14.67], [-6.28, 4.51, 15.55], [-6.28, 2.55, 15.58], [-6.28, 0.0, 17.41], [-6.28, 1.96, 17.43], [-4.71, 2.54, 18.31], [-4.71, 4.43, 18.34], [-4.71, 1.89, 20.07], [-4.71, 0.0, 20.11], [-6.28, 4.51, 20.98], [-6.28, 2.55, 21.01], [-6.29, 5.08, 22.84], [-6.28, 1.96, 22.87], [-4.7, 2.56, 23.71], [-4.71, 4.44, 23.76], [-4.7, 1.89, 25.53], [-4.7, 5.08, 25.58], [-6.28, 4.51, 26.37], [-6.3, 2.7, 26.12], [-3.14, 0.17, 6.81], [-3.14, 1.96, 6.6], [-1.57, 2.53, 7.36], [-1.57, 4.42, 7.47], [-1.57, 1.89, 9.2], [-1.57, 0.01, 9.29], [-3.14, 4.5, 10.11], [-3.14, 2.53, 10.13], [-3.14, 0.0, 11.97], [-3.14, 1.96, 12.0], [-1.57, 2.54, 12.87], [-1.57, 4.43, 12.91], [-1.57, 1.89, 14.64], [-1.57, 0.0, 14.67], [-3.14, 4.51, 15.55], [-3.14, 2.55, 15.58], [-3.14, 0.0, 17.41], [-3.14, 1.96, 17.43], [-1.57, 2.54, 18.31], [-1.57, 4.43, 18.34], [-1.57, 1.89, 20.07], [-1.57, 0.0, 20.11], [-3.14, 4.51, 20.98], [-3.14, 2.55, 21.01], [-3.14, 5.08, 22.84], [-3.14, 1.95, 22.87], [-1.58, 2.56, 23.7], [-1.57, 4.44, 23.77], [-1.58, 1.89, 25.52], [-1.59, 5.08, 25.59], [-3.15, 4.52, 26.38], [-3.14, 2.68, 26.34], [-0.0, 0.17, 6.81], [-15.71, 1.96, 6.6], [-14.14, 2.53, 7.36], [-14.14, 4.42, 7.47], [-14.14, 1.89, 9.2], [-14.14, 0.01, 9.29], [-0.0, 4.5, 10.11], [-0.0, 2.53, 10.13], [0.0, 0.0, 11.97], [0.0, 1.96, 12.0], [-14.14, 2.54, 12.87], [-14.14, 4.43, 12.91], [-14.14, 1.89, 14.64], [-14.14, 0.0, 14.67], [0.0, 4.51, 15.55], [0.0, 2.55, 15.58], [0.0, 0.0, 17.41], [0.0, 1.96, 17.43], [-14.14, 2.54, 18.31], [-14.14, 4.43, 18.34], [-14.14, 1.89, 20.07], [-14.14, 0.0, 20.11], [0.0, 4.51, 20.98], [0.0, 2.55, 21.01], [-15.71, 5.08, 22.84], [-0.0, 1.96, 22.87], [-14.12, 2.56, 23.69], [-14.14, 4.44, 23.77], [-14.13, 1.88, 25.49], [-14.12, 5.08, 25.6], [-0.0, 4.51, 26.38], [-15.7, 2.7, 26.11], [-0.42, 4.71, 43.78], [-13.51, 2.16, 43.8], [-13.5, 2.17, 40.13], [-0.42, 4.71, 40.13], [-0.42, 4.7, 36.46], [-13.51, 2.16, 36.46], [-13.49, 2.18, 32.8], [-0.42, 4.72, 32.81], [-0.41, 4.74, 29.18], [-13.48, 2.16, 29.1], [-10.89, 4.71, 43.78], [-8.27, 2.16, 43.8], [-8.26, 2.17, 40.13], [-10.89, 4.71, 40.13], [-10.89, 4.7, 36.46], [-8.27, 2.16, 36.46], [-8.3, 2.17, 32.78], [-10.9, 4.72, 32.76], [-10.91, 4.76, 28.99], [-8.33, 2.17, 29.09], [-5.65, 4.71, 43.78], [-3.03, 2.16, 43.8], [-3.02, 2.17, 40.13], [-5.66, 4.71, 40.13], [-5.65, 4.7, 36.46], [-3.03, 2.16, 36.46], [-3.05, 2.18, 32.84], [-5.66, 4.72, 32.79], [-5.6, 4.75, 29.13], [-3.0, 2.14, 29.14]], "relaxed_positions_A": [[-12.57, 0.17, 6.81], [-12.57, 1.96, 6.6], [-10.99, 2.53, 7.36], [-10.99, 4.42, 7.47], [-11.0, 1.89, 9.2], [-11.0, 0.01, 9.29], [-12.57, 4.5, 10.11], [-12.57, 2.53, 10.13], [-12.57, 0.0, 11.97], [-12.57, 1.96, 12.0], [-11.0, 2.54, 12.87], [-11.0, 4.43, 12.91], [-11.0, 1.89, 14.64], [-11.0, 0.0, 14.67], [-12.57, 4.51, 15.55], [-12.57, 2.55, 15.58], [-12.57, 0.0, 17.41], [-12.57, 1.96, 17.43], [-11.0, 2.54, 18.31], [-11.0, 4.43, 18.34], [-11.0, 1.89, 20.07], [-11.0, 0.0, 20.11], [-12.57, 4.51, 20.98], [-12.57, 2.55, 21.01], [-12.57, 5.08, 22.85], [-12.55, 1.96, 22.87], [-11.0, 2.56, 23.74], [-11.0, 4.44, 23.76], [-10.99, 1.89, 25.57], [-11.0, 5.07, 25.58], [-12.55, 4.51, 26.39], [-12.59, 2.67, 26.3], [-9.42, 0.17, 6.81], [-9.42, 1.96, 6.6], [-7.85, 2.53, 7.36], [-7.85, 4.42, 7.47], [-7.85, 1.89, 9.2], [-7.85, 0.01, 9.29], [-9.42, 4.5, 10.11], [-9.42, 2.53, 10.13], [-9.42, 0.0, 11.97], [-9.42, 1.96, 12.0], [-7.85, 2.54, 12.87], [-7.85, 4.43, 12.91], [-7.85, 1.89, 14.64], [-7.85, 0.0, 14.67], [-9.42, 4.51, 15.55], [-9.42, 2.55, 15.58], [-9.42, 0.0, 17.41], [-9.42, 1.96, 17.43], [-7.85, 2.54, 18.31], [-7.85, 4.43, 18.34], [-7.85, 1.89, 20.07], [-7.85, 0.0, 20.11], [-9.42, 4.51, 20.98], [-9.42, 2.55, 21.01], [-9.42, 5.08, 22.85], [-9.44, 1.96, 22.87], [-7.86, 2.55, 23.69], [-7.85, 4.44, 23.77], [-7.86, 1.87, 25.48], [-7.87, 5.07, 25.61], [-9.44, 4.51, 26.39], [-9.4, 2.67, 26.28], [-6.28, 0.17, 6.81], [-6.28, 1.96, 6.6], [-4.71, 2.53, 7.36], [-4.71, 4.42, 7.47], [-4.71, 1.89, 9.2], [-4.71, 0.01, 9.29], [-6.28, 4.5, 10.11], [-6.28, 2.53, 10.13], [-6.28, 0.0, 11.97], [-6.28, 1.96, 12.0], [-4.71, 2.54, 12.87], [-4.71, 4.43, 12.91], [-4.71, 1.89, 14.64], [-4.71, 0.0, 14.67], [-6.28, 4.51, 15.55], [-6.28, 2.55, 15.58], [-6.28, 0.0, 17.41], [-6.28, 1.96, 17.43], [-4.71, 2.54, 18.31], [-4.71, 4.43, 18.34], [-4.71, 1.89, 20.07], [-4.71, 0.0, 20.11], [-6.28, 4.51, 20.98], [-6.28, 2.55, 21.01], [-6.29, 5.08, 22.85], [-6.28, 1.96, 22.87], [-4.7, 2.56, 23.71], [-4.71, 4.44, 23.77], [-4.7, 1.88, 25.53], [-4.7, 5.07, 25.59], [-6.28, 4.5, 26.38], [-6.3, 2.69, 26.15], [-3.14, 0.17, 6.81], [-3.14, 1.96, 6.6], [-1.57, 2.53, 7.36], [-1.57, 4.42, 7.47], [-1.57, 1.89, 9.2], [-1.57, 0.01, 9.29], [-3.14, 4.5, 10.11], [-3.14, 2.53, 10.13], [-3.14, 0.0, 11.97], [-3.14, 1.96, 12.0], [-1.57, 2.54, 12.87], [-1.57, 4.43, 12.91], [-1.57, 1.89, 14.64], [-1.57, 0.0, 14.67], [-3.14, 4.51, 15.55], [-3.14, 2.55, 15.58], [-3.14, 0.0, 17.41], [-3.14, 1.96, 17.43], [-1.57, 2.54, 18.31], [-1.57, 4.43, 18.34], [-1.57, 1.89, 20.07], [-1.57, 0.0, 20.11], [-3.14, 4.51, 20.98], [-3.14, 2.55, 21.01], [-3.14, 5.08, 22.85], [-3.14, 1.96, 22.87], [-1.58, 2.55, 23.71], [-1.57, 4.44, 23.77], [-1.58, 1.88, 25.52], [-1.59, 5.07, 25.6], [-3.15, 4.51, 26.39], [-3.14, 2.67, 26.34], [-0.0, 0.17, 6.81], [-15.71, 1.96, 6.6], [-14.14, 2.53, 7.36], [-14.14, 4.42, 7.47], [-14.14, 1.89, 9.2], [-14.14, 0.01, 9.29], [-0.0, 4.5, 10.11], [-0.0, 2.53, 10.13], [0.0, 0.0, 11.97], [0.0, 1.96, 12.0], [-14.14, 2.54, 12.87], [-14.14, 4.43, 12.91], [-14.14, 1.89, 14.64], [-14.14, 0.0, 14.67], [0.0, 4.51, 15.55], [0.0, 2.55, 15.58], [0.0, 0.0, 17.41], [0.0, 1.96, 17.43], [-14.14, 2.54, 18.31], [-14.14, 4.43, 18.34], [-14.14, 1.89, 20.07], [-14.14, 0.0, 20.11], [0.0, 4.51, 20.98], [0.0, 2.55, 21.01], [-15.7, 5.08, 22.85], [-0.0, 1.96, 22.87], [-14.12, 2.55, 23.69], [-14.14, 4.44, 23.77], [-14.13, 1.87, 25.49], [-14.12, 5.07, 25.61], [-0.0, 4.5, 26.39], [-15.7, 2.69, 26.14], [-0.42, 4.72, 43.76], [-13.51, 2.17, 43.78], [-13.5, 2.18, 40.12], [-0.42, 4.71, 40.11], [-0.42, 4.71, 36.44], [-13.51, 2.17, 36.44], [-13.49, 2.18, 32.79], [-0.42, 4.72, 32.82], [-0.43, 4.75, 29.19], [-13.48, 2.15, 29.11], [-10.89, 4.72, 43.76], [-8.27, 2.17, 43.78], [-8.26, 2.18, 40.12], [-10.9, 4.71, 40.11], [-10.89, 4.71, 36.44], [-8.27, 2.17, 36.44], [-8.3, 2.18, 32.77], [-10.9, 4.72, 32.76], [-10.91, 4.75, 29.0], [-8.31, 2.16, 29.09], [-5.65, 4.72, 43.76], [-3.04, 2.17, 43.78], [-3.03, 2.18, 40.12], [-5.66, 4.71, 40.11], [-5.66, 4.71, 36.44], [-3.04, 2.17, 36.44], [-3.05, 2.18, 32.83], [-5.66, 4.72, 32.8], [-5.61, 4.75, 29.14], [-3.03, 2.14, 29.16]], "largest_force_eV_per_A": 0.032}, "run_times": ["structure search with the learned potential PET-MAD and D3 (190 atoms): 278 s on 16 vCPUs (AMD EPYC).", "r²SCAN+rVV10 potentials and edges of a bulk crystal in our DFT code, 2 runs (2 to 8 atoms): 3 to 5 s each on 16 vCPUs (AMD EPYC).", "HSE06 band edges of a bulk crystal in our DFT code, 2 runs (2 to 8 atoms): 5 to 7 s each on 16 vCPUs (AMD EPYC).", "r²SCAN+rVV10 relaxation of a slab in our DFT code, 3 runs (30 to 190 atoms): 56 to 584 s each on 16 vCPUs (Intel Xeon).", "r²SCAN+rVV10 single point of a slab in our DFT code, 3 runs (30 to 190 atoms): 50 to 304 s each on 16 vCPUs (Intel Xeon)."]}